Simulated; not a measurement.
{"series": "Pairs of an interstitial H with a defect on a site of As in zinc-blende GaAs, at the charge +1", "what_changes": "the partner", "about": "These values are gathered from the members' own records, and the series may have further members that aren't given here. A pair of members is compared in the methods that have both. The methods disagree on it if two put it in opposite orders, each by more than any stated margin, and it's otherwise too close to tell if one is within that margin. Signs are counted likewise. A percentage is null where the mean size is within the margin. Agreement between methods doesn't show that they're right.", "quantities": [{"quantity": "the relaxation volume with the Fermi level tied to the conduction band's edge, in Å³", "methods_and_checks": ["Plane-wave PAW DFT, from supercells' stresses, with each method on its own lattice. Against measurements, and as a share of their mean size, HSE06 missed the volumes of 12 dopants in Si, Ge, GaAs and diamond by 20% on average, the pressure shifts of 16 levels in Si, Ge, GaAs and InP by 19%, and the traceless dipoles of 6 defects in Si and diamond by 26%, with every clear sign right. Most of those levels' shifts are largely the band's own. No other host was checked, and so no oxide or nitride."], "members": [{"member": "Ga on a site of As", "HSE06": 34.9, "DD-r²SCAN": 32.7, "r²SCAN": 30.9}, {"member": "N on a site of As", "HSE06": 9.9, "DD-r²SCAN": 9.5, "r²SCAN": 9.2}], "agreement": {"margin": 0.7, "all methods": {"on_each_member's_sign": {"agree": 2, "disagree": 0}, "on_each_pair's_order": {"agree": 1, "disagree": 0}}, "DD-r²SCAN against HSE06": {"on_each_member's_sign": {"agree": 2, "disagree": 0}, "on_each_pair's_order": {"agree": 1, "disagree": 0}, "mean_difference": -1.3, "mean_absolute_difference_as_percent_of_the_mean_size": 5.8, "mean_absolute_difference_in_changes_between_members_as_percent_of_their_mean_size": 7.2}, "r²SCAN against HSE06": {"on_each_member's_sign": {"agree": 2, "disagree": 0}, "on_each_pair's_order": {"agree": 1, "disagree": 0}, "mean_difference": -2.35, "mean_absolute_difference_as_percent_of_the_mean_size": 10.5, "mean_absolute_difference_in_changes_between_members_as_percent_of_their_mean_size": 13.2}}}]}